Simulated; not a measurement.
{"reaction": "MoOCl4 + SiF(OH)(OSiH3)2 → MoO(OSiF(OSiH3)2)Cl3 + HCl", "site": "SiF(OH)(OSiH3)2 stands for a silanol beside a fluoride. The surface is silica.", "what": "Exchange. It breaks Mo–Cl and H–O, and makes Mo–O and H–Cl.", "about": "In area-selective deposition, unwanted growth often starts at a few sites or flaws of the surface that should stay bare. This is one first reaction at such a site, of a precursor, a fragment of one, an inhibitor, a co-reactant or a by-product. The second reactant is a small molecule that stands for one site of a surface, and its other groups only cap the bonds that would go on into the solid. It's free in the gas, so it lacks the solid's stiffness, crowding and neighbouring sites, and a cap that bends round and binds can set a value or a trend. Each molecule is taken as a monomer, though some dimerise, as many of Al's do. The entropies and rates are those of two free molecules, so they don't give a chance of sticking to a surface. The reaction was listed by rule, so the same pair may react faster in another way, and its molecules may never have been made. A complex may be held by a cap, and needn't be the lowest. Formulas show which atoms were joined at the start, and no multiple bonds.", "method": {"program": "PySCF 2.15.1, in Gaussian basis sets with density fitting. Elements beyond Kr have scalar-relativistic core potentials, and lighter ones no relativity.", "search": "The learned potential OrbMol-v2 searched each molecule's shapes, conformers and spins. It sought the path from random guesses with the bonds half made, and by drawing the free molecules together, and followed each saddle down on both sides. Isomers of one complex are taken to interconvert freely.", "structures": "The lowest few forms of each molecule and the lowest path's saddles were relaxed in ωB97X-D3(BJ), in def2-TZVP with def2-SVP on C and H. So were that path's intermediates, and the reactants' complex and the deepest one where the potential binds them by over 34 kJ/mol, in one whole spin. That functional also gave the harmonic vibrations (by finite differences), the dipoles, the Mayer bond orders and the Hirshfeld charges, whose free atoms are spherical, spin-restricted Hartree–Fock ones.", "energies": "Single points on those structures in def2-TZVPD, with no counterpoise correction. ωB97M-V is the main method, and each molecule has the spin that is lowest in it. Open shells are unrestricted, and so is a singlet saddle, pair's complex or molecule with a partly filled d shell, where ωB97X-D3(BJ) finds that lower. Those states were tested for stability only in that functional, from which the others start. The d⁰ molecules of Cr, Ru and Os were tested too, unless a doubt says otherwise, but are taken as open shells only where all four functionals prefer that by 8 kJ/mol or more, since exact exchange favours it. Other singlet molecules are restricted and untested. r²SCAN has no exact exchange, and usually puts barriers too low. Spin–orbit coupling is left out, but for the levels of free O, OH and halogen atoms, which are from separate first-order PBE0 runs in our DFT code.", "thermal_terms": "Ideal gases at 1 bar, of rigid rotors with unscaled harmonic vibrations, each in one conformer. The entropy of modes under about 100 cm⁻¹ is damped by Grimme's formula. All the methods share these terms.", "rates": "Transition-state theory from the free reactants over each saddle, with Eckart's tunnelling. That is in series with their meeting, as hard spheres 5 Å across, and with the products' parting, by detailed balance with such a meeting (or for a single product, with its falling apart at kT/h). They're forward rates, in the limit of high pressure, with any complex in a steady state. An error of 10 kJ/mol changes one eightfold at 300 °C. The shared entropies' error can be tenfold too, and isn't in the spread."}, "known_errors": ["Against measurements on small molecules, ωB97M-V missed three of our five marks. Its reaction enthalpies are off by 7 kJ/mol on average (8%) in 27 cases with no transition metal, which passed, and by 20 (24%) in 14 with one, which missed. Its 16 rates of abstraction are off threefold on average, which passed. Its 12 other rates are off twentyfold, and their changes between like cases by 106%, which missed. The worst are its only two of transition metals: Ti(NMe2)4 with NH3 is ten million times too slow, for no known reason, and Fe(CO)4 with H2, which changes spin, 20,000 times too fast. Its 20 activation energies are off by 7 kJ/mol (42%), which missed. In that order CCSD(T), which lacks that Ti case, is off by 6%, 16%, elevenfold, eightfold and 21%. Four more cases have no calculated rate. Nearly all the rates are of silanes and germanes, and none is of Mo, W, Ru, Rh or Ir, nor of an exchange between centres, a silylation, an addition to an oxo or a transfer of O.", "In 47 random cases with a rate, most of them small, a separate search from other random starts gave one over ten times higher in 1 (2%), by 300,000 times, and over ten times lower in 2.", "DFT refines only the potential's lowest saddle for a stage, unless that fails. ", "No site's model was checked against a measurement on a surface. So a small difference between two sites may be chance."], "molecules": {"MoOCl4": {"spin": "singlet", "reacting_bonds": ["Mo–Cl 2.27 Å, order 1.09"], "charges_e": ["Mo +0.82"], "dipole_D": 0.01, "symmetry_number": 4}, "SiF(OH)(OSiH3)2": {"spin": "singlet", "reacting_bonds": ["H–O 0.96 Å, order 0.93"], "dipole_D": 1.27, "symmetry_number": 1}, "MoO(OSiF(OSiH3)2)Cl3": {"spin": "singlet", "reacting_bonds": ["Mo–O 1.86 Å, order 1.00"], "charges_e": ["Mo +0.88"], "dipole_D": 2.48, "symmetry_number": 1}, "HCl": {"spin": "singlet", "reacting_bonds": ["H–Cl 1.28 Å, order 0.99"], "dipole_D": 1.26, "symmetry_number": 1}}, "reaction_enthalpy_at_298_K_kJ_mol": {"ωB97M-V": -27.0, "PW6B95-D3(BJ)": -23.9, "PBE0-D3(BJ)": -16.1, "r²SCAN-D4": -14.8, "range": "12.2 kJ/mol, 60% of their mean size", "signs": "agree"}, "of_which_zero_point_kJ_mol": -6.7, "reaction_entropy_at_298_K_J_mol_K": -61.6, "ωB97M-V_reaction_free_energy_at_1_bar_kJ_mol": {"100 °C": -3.9, "200 °C": 2.2, "300 °C": 8.3, "400 °C": 14.3}, "paths": [{"whole_spin": "singlet", "tries": 224, "path": "The lowest found. A lower one may exist.", "stages": [{"saddle_between": "the reactants' complex and the products' complex, by descents on the potential, whose saddle is like this one", "imaginary_mode_cm-1": "889i", "enthalpy_over_the_free_reactants_at_298_K_kJ_mol": {"ωB97M-V": 6.6, "PW6B95-D3(BJ)": 4.1, "PBE0-D3(BJ)": 5.2, "r²SCAN-D4": 3.4, "range": "3.2 kJ/mol, of values near zero", "signs": "agree"}, "of_which_zero_point_kJ_mol": -6.6, "entropy_at_298_K_J_mol_K": -217.3, "parting": ["Mo–Cl 2.74 Å, order 0.54", "H–O 1.22 Å, order 0.37"], "forming": ["Mo–O 2.03 Å, order 0.57", "H–Cl 1.54 Å, order 0.55"], "charge_on_the_first_reactants_atoms_e": 0.1, "structure_Å": "Mo 0.00 0.00 0.00; Cl 0.36 -2.22 -0.56; Cl 0.29 2.13 0.69; Cl -0.12 0.54 -2.16; Cl 2.73 0.07 -0.12; O -1.56 -0.18 0.44; O 0.93 -0.52 1.73; H 2.00 -0.32 1.17; Si 0.66 -1.80 2.75; F 0.87 -1.23 4.21; O 1.73 -2.95 2.49; Si 2.62 -3.92 1.50; H 1.72 -4.85 0.78; H 3.39 -3.09 0.55; H 3.54 -4.69 2.37; O -0.87 -2.26 2.60; Si -1.83 -3.42 1.92; H -2.53 -2.85 0.75; H -0.99 -4.58 1.52; H -2.81 -3.84 2.95"}], "lowest_complexes_found": [{"what": "the reactants' complex", "enthalpy_over_the_free_reactants_at_298_K_kJ_mol": {"ωB97M-V": -66.6, "PW6B95-D3(BJ)": -69.6, "PBE0-D3(BJ)": -61.5, "r²SCAN-D4": -58.7, "range": "10.9 kJ/mol, 17% of their mean size", "signs": "agree"}, "entropy_at_298_K_J_mol_K": -199.6, "parting": ["Mo–Cl 2.30 Å, order 1.05", "H–O 0.97 Å, order 0.90"], "forming": ["Mo–O 2.42 Å, order 0.20", "H–Cl 2.64 Å, order 0.00"], "charge_on_the_first_reactants_atoms_e": 0.01}]}], "rates": {"°C": [100, 200, 300, 400], "log10_rate_constant_cm3_per_molecule_and_s": {"ωB97M-V": [-18.5, -18.2, -17.9, -17.7], "PW6B95-D3(BJ)": [-18.2, -17.9, -17.7, -17.5], "PBE0-D3(BJ)": [-18.3, -18.0, -17.8, -17.6], "r²SCAN-D4": [-18.1, -17.8, -17.6, -17.5], "range": [0.4, 0.4, 0.3, 0.2]}, "ωB97M-V_log10_chance_per_collision": [-8.8, -8.6, -8.4, -8.2], "ωB97M-V_limited_at_300_°C_by": "a saddle", "ωB97M-V_tunnelling_factor_at_the_highest_saddle": [1.6, 1.4, 1.2, 1.2]}, "run_times": ["search over shapes, conformers and spins, with the learned potential OrbMol-v2, 4 runs (2 to 18 atoms): 10 to 144 s each on 4 vCPUs (AMD EPYC).", "ωB97X-D3(BJ) relaxations and vibrations, and single points in four functionals, in PySCF, 2 runs (6 to 14 atoms): 326 to 922 s each on 8 vCPUs (AMD EPYC).", "ωB97X-D3(BJ) relaxations and vibrations, and single points in four functionals, in PySCF (18 atoms): 4,782 s on 32 vCPUs (AMD EPYC).", "ωB97X-D3(BJ) relaxations and vibrations, and single points in four functionals, in PySCF (2 atoms): 8 s on 4 vCPUs (AMD EPYC).", "search for a reaction's path, with the learned potential OrbMol-v2, 2 runs (20 atoms): 514 to 541 s each on 16 vCPUs (AMD EPYC, Intel Xeon).", "ωB97X-D3(BJ) saddle search and vibrations, and single points in four functionals, in PySCF (20 atoms): 2,784 s on 32 vCPUs (AMD EPYC).", "ωB97X-D3(BJ) relaxation of a complex, its vibrations, and single points in four functionals, in PySCF (20 atoms): 2,412 s on 32 vCPUs (AMD EPYC)."]}